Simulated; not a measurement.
{"formula": "BaSrBi2O6", "space_group": "P2_1", "property": "Bader charges", "method": {"name": "r²SCAN, with Bader's analysis of the density", "program": "our DFT code", "known_error": "In our tests on over 100 crystals, our DFT code's and VASP's mean charges of an element differed by 0.01 e in the median, and by about 0.3 e at most, in perchlorates, where our DFT code's match a calculation with all the electrons."}, "notes": ["Sites are numbered by element in the order of the structure's list, and are given only where an element's atoms differ by 0.05 e or more.", "A Bader charge is not an oxidation state: in a salt it's usually smaller, and in an alloy it also counts how the atoms share the space.", "Our own script averages the atoms' charges, and gives any maximum of the density on a bond between two like atoms of a non-metal or metalloid to those atoms.", "The values leave out spin–orbit coupling.", "The remaining notes are on the crystal's structure and ground state.", "With spin–orbit coupling a gap in r²SCAN is usually too narrow, so it needn't be nearer the real one than the gap without."], "structure": {"cell": {"a": 6.044, "b": 6.135, "c": 8.67, "beta": 90.56}, "sites": [["Ba", "2a", 0.2417, 0, 0.0014], ["Sr", "2a", 0.2616, 0.9242, 0.5], ["Bi", "2a", 0.2472, 0.4691, 0.2604], ["Bi", "2a", 0.2482, 0.4681, 0.7407], ["O", "2a", 0.0378, 0.7737, 0.7784], ["O", "2a", 0.0523, 0.7549, 0.2186], ["O", "2a", 0.1491, 0.5071, 0.4962], ["O", "2a", 0.3175, 0.4534, 0.0224], ["O", "2a", 0.4436, 0.193, 0.3128], ["O", "2a", 0.4763, 0.1717, 0.6884]], "relaxed_in": "r²SCAN", "starting_structure": "a guess, made by putting other elements into another crystal's structure, and relaxing or resizing it with learned potentials"}, "values": {"mean_charges_e": {"Ba": 1.59, "Sr": 1.64, "Bi": 2.24, "O": -1.29}, "charges_of_unlike_sites_e": {"Bi1": 2.5, "Bi2": 1.98}, "mean_basin_volumes_Å3": {"Ba": 24.0, "Sr": 17.0, "Bi": 14.9, "O": 15.0}}, "ground_state": {"method": "r²SCAN", "program": "our DFT code", "energy_above_hull_meV_per_atom": 4, "magnetic_order": "none"}, "notes_on_the_results": {"notes": ["The remaining notes are on the crystal's structure and ground state.", "At its size, the gap in r²SCAN is typically 20 to 40% too narrow, by our tests, and can be under half the real one."]}, "run_times": {"this_property": ["Our DFT code, r²SCAN single point with Bader charges (20 atoms, 108 k-points): 17 s on 16 vCPUs (AMD EPYC)."]}}